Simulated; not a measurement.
{"series": "Diffusion of O along grain boundaries of Al (fcc)", "what_changes": "the boundary", "about": "These values are gathered from the members' own records, and the series may have further members that aren't given here. A pair of members is compared in the methods that have both. The methods disagree on it if two put it in opposite orders, each by more than any stated margin, and it's otherwise too close to tell if one is within that margin. Signs are counted likewise. A percentage is null where the mean size is within the margin. Agreement between methods doesn't show that they're right.", "quantities": [{"quantity": "activation energy in the easiest direction, in eV", "methods_and_checks": ["r²SCAN forms and saddles in the DFT code, from a learned potential's search, with the other methods as single points on those structures, scaled to their own lattices. They're at 0 K, with one defect in a small periodic cell. Each activation energy counts from the lowest state in its own cell, so a boundary that binds the mover can have a higher one than the crystal and still carry more. H, B, C, N and O were made to travel only as interstitials. This sort missed its lab check, of activation energies in metals. Differences between guests in one metal were off by 0.41 eV, or 148% of their measured size. Differences between metals' self-diffusion were off by 0.50 eV, or 54% of their measured size. Most guests' measurements are of the triple product, which includes segregation, and were compared with the route's top over the guest in the perfect crystal. The median of three of our higher-energy boundaries stood for a polycrystal. Each was taken in its easiest direction, though a real polycrystal needs the harder ones too."], "members": [{"member": "Σ3 (111)[1-10] symmetric tilt boundary", "r²SCAN": 0.97, "PBEsol": 0.78, "RPBE": 0.76}, {"member": "Σ11 (113)[1-10] symmetric tilt boundary", "r²SCAN": 0.75, "PBEsol": 0.69, "RPBE": 0.64}, {"member": "Σ5 (001) twist boundary", "r²SCAN": 0.73, "PBEsol": 0.66, "RPBE": 0.62}, {"member": "Σ3 (112)[1-10] symmetric tilt boundary", "r²SCAN": 0.54, "PBEsol": 0.39, "RPBE": 0.38}, {"member": "Σ9 (221)[1-10] symmetric tilt boundary", "r²SCAN": 0.79, "PBEsol": 0.67, "RPBE": 0.65}, {"member": "Σ19 (331)[1-10] symmetric tilt boundary", "r²SCAN": 1.05, "PBEsol": 0.86, "RPBE": 0.83}, {"member": "Σ5 (310)[001] symmetric tilt boundary", "r²SCAN": 0.72, "PBEsol": 0.63, "RPBE": 0.58}, {"member": "Σ7 (321)[-111] symmetric tilt boundary", "r²SCAN": 0.71, "PBEsol": 0.7, "RPBE": 0.62}, {"member": "Σ5 (210)[001] symmetric tilt boundary", "r²SCAN": 0.77, "PBEsol": 0.65, "RPBE": 0.63}], "agreement": {"margin": 0.05, "all methods": {"on_each_member's_sign": {"agree": 9, "disagree": 0}, "on_each_pair's_order": {"agree": 21, "disagree": 0, "too_close_to_tell": 15}}, "PBEsol against r²SCAN": {"on_each_member's_sign": {"agree": 9, "disagree": 0}, "on_each_pair's_order": {"agree": 21, "disagree": 0, "too_close_to_tell": 15}, "mean_difference": -0.111, "mean_absolute_difference_as_percent_of_the_mean_size": 14.2, "mean_absolute_difference_in_changes_between_members_as_percent_of_their_mean_size": 43.3}, "RPBE against r²SCAN": {"on_each_member's_sign": {"agree": 9, "disagree": 0}, "on_each_pair's_order": {"agree": 22, "disagree": 0, "too_close_to_tell": 14}, "mean_difference": -0.147, "mean_absolute_difference_as_percent_of_the_mean_size": 18.8, "mean_absolute_difference_in_changes_between_members_as_percent_of_their_mean_size": 30.7}}}, {"quantity": "segregation energy of the lowest state, in eV (negative where it's bound)", "methods_and_checks": ["r²SCAN forms and saddles in the DFT code, from a learned potential's search, with the other methods as single points on those structures, scaled to their own lattices. They're at 0 K, with one defect in a small periodic cell. Each activation energy counts from the lowest state in its own cell, so a boundary that binds the mover can have a higher one than the crystal and still carry more. H, B, C, N and O were made to travel only as interstitials. This sort missed its lab check, of activation energies in metals. Differences between guests in one metal were off by 0.41 eV, or 148% of their measured size. Differences between metals' self-diffusion were off by 0.50 eV, or 54% of their measured size. Most guests' measurements are of the triple product, which includes segregation, and were compared with the route's top over the guest in the perfect crystal. The median of three of our higher-energy boundaries stood for a polycrystal. Each was taken in its easiest direction, though a real polycrystal needs the harder ones too."], "members": [{"member": "Σ3 (111)[1-10] symmetric tilt boundary", "r²SCAN": 0.0, "PBEsol": 0.0, "RPBE": 0.0}, {"member": "Σ11 (113)[1-10] symmetric tilt boundary", "r²SCAN": -0.11, "PBEsol": -0.08, "RPBE": -0.09}, {"member": "Σ5 (001) twist boundary", "r²SCAN": -0.19, "PBEsol": -0.14, "RPBE": -0.14}, {"member": "Σ3 (112)[1-10] symmetric tilt boundary", "r²SCAN": -0.23, "PBEsol": -0.09, "RPBE": -0.12}, {"member": "Σ9 (221)[1-10] symmetric tilt boundary", "r²SCAN": -0.38, "PBEsol": -0.28, "RPBE": -0.3}, {"member": "Σ19 (331)[1-10] symmetric tilt boundary", "r²SCAN": -0.55, "PBEsol": -0.42, "RPBE": -0.43}, {"member": "Σ5 (310)[001] symmetric tilt boundary", "r²SCAN": -0.2, "PBEsol": -0.11, "RPBE": -0.11}, {"member": "Σ7 (321)[-111] symmetric tilt boundary", "r²SCAN": -0.25, "PBEsol": -0.16, "RPBE": -0.17}, {"member": "Σ5 (210)[001] symmetric tilt boundary", "r²SCAN": -0.22, "PBEsol": -0.11, "RPBE": -0.13}], "agreement": {"margin": 0.05, "all methods": {"on_each_member's_sign": {"agree": 8, "disagree": 0, "too_close_to_tell": 1}, "on_each_pair's_order": {"agree": 22, "disagree": 0, "too_close_to_tell": 14}}, "PBEsol against r²SCAN": {"on_each_member's_sign": {"agree": 8, "disagree": 0, "too_close_to_tell": 1}, "on_each_pair's_order": {"agree": 23, "disagree": 0, "too_close_to_tell": 13}, "mean_difference": 0.0822, "mean_absolute_difference_as_percent_of_the_mean_size": 34.7, "mean_absolute_difference_in_changes_between_members_as_percent_of_their_mean_size": 31.3}, "RPBE against r²SCAN": {"on_each_member's_sign": {"agree": 8, "disagree": 0, "too_close_to_tell": 1}, "on_each_pair's_order": {"agree": 22, "disagree": 0, "too_close_to_tell": 14}, "mean_difference": 0.0711, "mean_absolute_difference_as_percent_of_the_mean_size": 30.0, "mean_absolute_difference_in_changes_between_members_as_percent_of_their_mean_size": 26.6}}}, {"quantity": "activation energy in the easiest direction less the perfect crystal's, in eV", "methods_and_checks": ["r²SCAN forms and saddles in the DFT code, from a learned potential's search, with the other methods as single points on those structures, scaled to their own lattices. They're at 0 K, with one defect in a small periodic cell. Each activation energy counts from the lowest state in its own cell, so a boundary that binds the mover can have a higher one than the crystal and still carry more. H, B, C, N and O were made to travel only as interstitials. This sort missed its lab check, of activation energies in metals. Differences between guests in one metal were off by 0.41 eV, or 148% of their measured size. Differences between metals' self-diffusion were off by 0.50 eV, or 54% of their measured size. Most guests' measurements are of the triple product, which includes segregation, and were compared with the route's top over the guest in the perfect crystal. The median of three of our higher-energy boundaries stood for a polycrystal. Each was taken in its easiest direction, though a real polycrystal needs the harder ones too."], "members": [{"member": "Σ3 (111)[1-10] symmetric tilt boundary", "r²SCAN": -0.26, "PBEsol": -0.25, "RPBE": -0.25}, {"member": "Σ11 (113)[1-10] symmetric tilt boundary", "r²SCAN": -0.49, "PBEsol": -0.35, "RPBE": -0.37}, {"member": "Σ5 (001) twist boundary", "r²SCAN": -0.51, "PBEsol": -0.38, "RPBE": -0.39}, {"member": "Σ3 (112)[1-10] symmetric tilt boundary", "r²SCAN": -0.69, "PBEsol": -0.65, "RPBE": -0.63}, {"member": "Σ9 (221)[1-10] symmetric tilt boundary", "r²SCAN": -0.45, "PBEsol": -0.37, "RPBE": -0.36}, {"member": "Σ19 (331)[1-10] symmetric tilt boundary", "r²SCAN": -0.19, "PBEsol": -0.18, "RPBE": -0.17}, {"member": "Σ5 (310)[001] symmetric tilt boundary", "r²SCAN": -0.52, "PBEsol": -0.41, "RPBE": -0.43}, {"member": "Σ7 (321)[-111] symmetric tilt boundary", "r²SCAN": -0.52, "PBEsol": -0.34, "RPBE": -0.39}, {"member": "Σ5 (210)[001] symmetric tilt boundary", "r²SCAN": -0.47, "PBEsol": -0.39, "RPBE": -0.38}], "agreement": {"margin": 0.05, "all methods": {"on_each_member's_sign": {"agree": 9, "disagree": 0}, "on_each_pair's_order": {"agree": 21, "disagree": 0, "too_close_to_tell": 15}}, "PBEsol against r²SCAN": {"on_each_member's_sign": {"agree": 9, "disagree": 0}, "on_each_pair's_order": {"agree": 21, "disagree": 0, "too_close_to_tell": 15}, "mean_difference": 0.0867, "mean_absolute_difference_as_percent_of_the_mean_size": 19.0, "mean_absolute_difference_in_changes_between_members_as_percent_of_their_mean_size": 43.2}, "RPBE against r²SCAN": {"on_each_member's_sign": {"agree": 9, "disagree": 0}, "on_each_pair's_order": {"agree": 22, "disagree": 0, "too_close_to_tell": 14}, "mean_difference": 0.0811, "mean_absolute_difference_as_percent_of_the_mean_size": 17.8, "mean_absolute_difference_in_changes_between_members_as_percent_of_their_mean_size": 30.4}}}, {"quantity": "activation energy of that mover's dilute flux in the easiest direction less the perfect crystal's, in eV (with the segregation energy counted)", "methods_and_checks": ["r²SCAN forms and saddles in the DFT code, from a learned potential's search, with the other methods as single points on those structures, scaled to their own lattices. They're at 0 K, with one defect in a small periodic cell. Each activation energy counts from the lowest state in its own cell, so a boundary that binds the mover can have a higher one than the crystal and still carry more. H, B, C, N and O were made to travel only as interstitials. This sort missed its lab check, of activation energies in metals. Differences between guests in one metal were off by 0.41 eV, or 148% of their measured size. Differences between metals' self-diffusion were off by 0.50 eV, or 54% of their measured size. Most guests' measurements are of the triple product, which includes segregation, and were compared with the route's top over the guest in the perfect crystal. The median of three of our higher-energy boundaries stood for a polycrystal. Each was taken in its easiest direction, though a real polycrystal needs the harder ones too."], "members": [{"member": "Σ3 (111)[1-10] symmetric tilt boundary", "r²SCAN": -0.27, "PBEsol": -0.25, "RPBE": -0.25}, {"member": "Σ11 (113)[1-10] symmetric tilt boundary", "r²SCAN": -0.6, "PBEsol": -0.43, "RPBE": -0.46}, {"member": "Σ5 (001) twist boundary", "r²SCAN": -0.7, "PBEsol": -0.52, "RPBE": -0.53}, {"member": "Σ3 (112)[1-10] symmetric tilt boundary", "r²SCAN": -0.92, "PBEsol": -0.74, "RPBE": -0.74}, {"member": "Σ9 (221)[1-10] symmetric tilt boundary", "r²SCAN": -0.83, "PBEsol": -0.65, "RPBE": -0.66}, {"member": "Σ19 (331)[1-10] symmetric tilt boundary", "r²SCAN": -0.74, "PBEsol": -0.6, "RPBE": -0.6}, {"member": "Σ5 (310)[001] symmetric tilt boundary", "r²SCAN": -0.71, "PBEsol": -0.52, "RPBE": -0.54}, {"member": "Σ7 (321)[-111] symmetric tilt boundary", "r²SCAN": -0.77, "PBEsol": -0.5, "RPBE": -0.56}, {"member": "Σ5 (210)[001] symmetric tilt boundary", "r²SCAN": -0.69, "PBEsol": -0.5, "RPBE": -0.51}], "agreement": {"margin": 0.05, "all methods": {"on_each_member's_sign": {"agree": 9, "disagree": 0}, "on_each_pair's_order": {"agree": 24, "disagree": 0, "too_close_to_tell": 12}}, "PBEsol against r²SCAN": {"on_each_member's_sign": {"agree": 9, "disagree": 0}, "on_each_pair's_order": {"agree": 25, "disagree": 0, "too_close_to_tell": 11}, "mean_difference": 0.169, "mean_absolute_difference_as_percent_of_the_mean_size": 24.4, "mean_absolute_difference_in_changes_between_members_as_percent_of_their_mean_size": 34.1}, "RPBE against r²SCAN": {"on_each_member's_sign": {"agree": 9, "disagree": 0}, "on_each_pair's_order": {"agree": 25, "disagree": 0, "too_close_to_tell": 11}, "mean_difference": 0.153, "mean_absolute_difference_as_percent_of_the_mean_size": 22.2, "mean_absolute_difference_in_changes_between_members_as_percent_of_their_mean_size": 27.5}}}]}